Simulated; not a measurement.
{"property": "nucleation of a metal on a surface: a small cluster, flat against heaped", "metal": "Re", "atoms": 3, "substrate": "Ta(110)", "series": ["Re clusters on Ta(110), by the number of atoms", "Clusters of 3 atoms on Ta(110), by the metal", "Clusters of 3 Re atoms, by the substrate"], "slab": "The slab was cut from the bulk crystal, and its lowest 48 atoms are held. Its cell has 96 atoms.", "method": "Plane-wave PAW DFT, with a dipole correction, a 3×3 k-mesh and 0.15 eV of Gaussian smearing, from which the energies are extrapolated to none. r²SCAN+rVV10 (cutoff 450 eV) chose the structures. RPBE (420 eV) and PBEsol (420 eV) relaxed those again wherever they give a value, with no wider search. Each of these has its own lattice constant. In the DFT code each final energy had a search for lower electronic states with collinear spins, which doesn't try every magnetic order. There is no spin–orbit, zero-point or thermal term, and no vibrations were calculated. The free atom is in each method's lowest state, which needn't be the real atom's.", "search": "The learned potentials PET-MAD-S v1.6.0 and PET-OMat-S v1.0.0 (with D3) relaxed 200 random, grown and altered starts, and any that split or came within 4.3 Å of its periodic image was dropped. r²SCAN+rVV10 at 450 eV on a 2×2 k-mesh shifted off Γ began to relax 5 of their low structures, and went on with 2, of which 1 had the full settings. A potential also chose some of the relaxations' steps, but every structure here ends on DFT's own forces (at most 0.06 eV/Å, or 0.08 in the other relaxed methods).", "definitions": "A cluster is heaped if an atom sits on top of others, or stands over 1.2 Å above one and clearly further from the slab, so an upright one counts. Any other is called flat, and can be tilted, puckered or even three-dimensional. Either may be a saddle. One under which a bond of the slab has parted counts apart, as reacted. Reactions, alloying and defects weren't searched for. But for their difference, the energies are of the lower of flat and heaped, and a positive binding is a gain.", "known_errors": "This method missed our own marks against measurements. In r²SCAN+rVV10, dimers' binding on metals had a median error of 47% (0.09 eV; always guessing the measured median gives 34%), too strong in 6 of 14, with the right sign in 10 of 11 changes over 0.1 eV. Lone atoms' binding, nearly all on metals, had a median error of 26% (0.53 eV; always guessing the measured median gives 15%), too strong in 21 of 26, with the right sign in 48 of 62 changes over 0.1 eV. Whether the flat cluster of six is the lower gave the observed wetting in 50 of 59 pairs, and wrongly said 'wets' in 9 and 'does not wet' in 0, while guessing that metals alone are wetted gets 50. No nitride, silica or passivated face was among these. A search of twice the effort from another seed, on 25 random pairs of this sort, ended over 0.1 eV lower for 8 of 129 structures and as much higher for 1 (by at most 1.2 eV, or 11% of that one's binding against free atoms). It found 6 forms that the first hadn't, and missed 3. With a denser mesh (and a metal one layer thicker) or a wider sheet, the binding per atom of 12 clusters of four against free atoms moved by at most 0.09 eV (2%). Heaped less flat moved by at most 0.11 eV (10% of its mean size), but for one case whose new search missed the lowest heap, by 2.0 eV.", "energies_eV": {"binding per atom, against lone adatoms": {"r²SCAN+rVV10": 0.06, "RPBE": 0.02, "PBEsol": 0.14}, "binding of the last atom, against a lone adatom": {"r²SCAN+rVV10": 0.31, "RPBE": 0.24, "PBEsol": 0.44}, "energy per atom over the bulk metal": {"r²SCAN+rVV10": 0.9, "RPBE": 0.71, "PBEsol": 1.03}, "binding per atom, against free atoms": {"r²SCAN+rVV10": 7.06, "RPBE": 6.33, "PBEsol": 7.76}}, "agreement_on_the_sign": {"binding per atom, against lone adatoms": "too close to tell, as a value is within 0.04 eV of zero"}, "forms_not_found": {"heaped": "The potentials' search gave no heaped structure, so DFT tried none."}, "structures_in_r²SCAN+rVV10": {"surface_cell_ang": [[11.41, -8.07], [7.61, 10.76]], "flat": {"shape": "planar", "raised_atoms": 0, "distances_between_neighbours_ang": [2.55, 2.55], "each_atom's_nearest_in_the_slab_ang": ["Ta 2.44, Ta 2.54", "Ta 2.42, Ta 2.62", "Ta 2.44, Ta 2.54"], "heights_over_the_clean_slab's_highest_atom_but_H_ang": [1.85, 1.91, 1.85], "largest_move_of_a_slab_atom_but_H_ang": 0.12, "bader_charge_e": -2.19, "atoms'_Hirshfeld_moments_muB": [0.0, 0.0, 0.0], "moment_of_the_cell_muB": 0.0, "work_function_eV": 4.63, "binding_within_the_cluster_lifted_off_and_frozen_eV": 4.58, "binding_of_that_frozen_cluster_to_the_slab_eV": 16.6, "distance_to_its_periodic_image_ang": 9.7, "atoms_from_its_middle_ang": ["Re 2.02 -0.87 -0.02", "Re -0.52 -0.74 0.04", "Re -1.50 1.61 -0.02"], "nearest_slab_atoms_ang": ["Ta 0.35 0.50 -1.85", "Ta -2.61 0.41 -1.83", "Ta 1.25 -2.31 -1.83", "Ta 3.17 0.44 -1.86", "Ta -0.64 3.14 -1.86", "Ta -1.58 -2.23 -1.83", "Ta 4.12 -2.24 -1.75", "Ta -3.49 3.14 -1.75"]}}, "lone_adatom": {"binding_against_the_free_atom_eV": {"r²SCAN+rVV10": 7.0, "RPBE": 6.31, "PBEsol": 7.61}, "in_r²SCAN+rVV10": {"each_atom's_nearest_in_the_slab_ang": ["Ta 2.44, Ta 2.44, Ta 2.74, Ta 2.74"], "heights_over_the_clean_slab's_highest_atom_but_H_ang": [1.64], "largest_move_of_a_slab_atom_but_H_ang": 0.14, "bader_charge_e": -1.03, "atoms'_Hirshfeld_moments_muB": [0.0], "moment_of_the_cell_muB": 0.0, "work_function_eV": 4.79}}, "free_atom's_unpaired_electrons": {"r²SCAN+rVV10": 5.0, "RPBE": 5.0, "PBEsol": 5.0}, "bulk_metal_cohesive_energy_eV": {"r²SCAN+rVV10": 7.96, "RPBE": 7.04, "PBEsol": 8.79}, "clean_slab_in_r²SCAN+rVV10": {"work_function_eV": 4.99}, "other_runs": "Those of the lone adatom, the clean slab and the other references are in this pair's record of two atoms, and each smaller cluster's in its own.", "run_times": ["search for a cluster's structures on the learned potential PET-MAD-S v1.6.0 (99 atoms): 468 s on 8 vCPUs (AMD EPYC).", "search for a cluster's structures on the learned potential PET-OMat-S v1.0.0 (99 atoms): 268 s on 8 vCPUs (AMD EPYC).", "r²SCAN+rVV10 points of a first look at a cluster (first steps chosen on PET-MAD-S v1.6.0, corrected to them), in the DFT code, 4 runs (99 atoms): 709 to 1,364 s each on 32 vCPUs (AMD EPYC, AMD EPYC 9755).", "r²SCAN+rVV10 points of a first look at a cluster (first steps chosen on PET-OMat-S v1.0.0, corrected to them), in the DFT code (99 atoms): 1,229 s on 32 vCPUs (AMD EPYC 9755).", "r²SCAN+rVV10 points that relax a cluster (first steps chosen on PET-MAD-S v1.6.0, corrected to them), in the DFT code (99 atoms): 897 s on 8 vCPUs (AMD EPYC).", "r²SCAN+rVV10 points that relax a cluster, with the search for lower states (first steps chosen on PET-MAD-S v1.6.0, corrected to them), in the DFT code (99 atoms): 2,382 s on 32 vCPUs (AMD EPYC).", "RPBE points that relax a cluster, with the search for lower states (first steps chosen on PET-MAD-S v1.6.0, corrected to them), in the DFT code (99 atoms): 681 s on 32 vCPUs (AMD EPYC).", "PBEsol points that relax a cluster, with the search for lower states (first steps chosen on PET-MAD-S v1.6.0, corrected to them), in the DFT code (99 atoms): 695 s on 32 vCPUs (Intel Xeon).", "r²SCAN+rVV10 single points of a cluster lifted off its slab, with the search for lower states, in the DFT code (3 atoms): 508 s on 8 vCPUs (AMD EPYC 9755)."]}